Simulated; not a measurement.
{"formula": "SnPTe3", "space_group": "Pc", "property": "electric field gradients and quadrupole couplings", "method": {"name": "r²SCAN+rVV10", "program": "dft", "known_error": "In our tests on 74 crystals, 83 quadrupole couplings of various elements lay typically 10% from the measured ones, and within 25% four times in five, though small ones can be far off."}, "notes": ["The gradients are for atoms at rest. Vzz is the tensor's principal value of largest size. A site's number counts its element's sites in the structure's order.", "Spin–orbit coupling is left out, which can move the gradients at and beside Sn and Te. In our tests it moved some heavy elements' by next to nothing, and Bi's in Bi₂Se₃ by over half.", "The remaining notes are on the crystal's structure and ground state.", "Without spin–orbit coupling, a narrow gap in r²SCAN+rVV10 of a compound of Sb, Te, Hg or Tl can be too wide as well as too narrow."], "caution": "The crystal's structure or ground state is in some doubt; see the notes after the results.", "structure": {"cell": {"a": 7.403, "b": 8.181, "c": 12.615, "beta": 124.61}, "sites": [["Sn", "2a", 0, 0.1383, 0], ["Sn", "2a", 0.4657, 0.3499, 0.5019], ["P", "2a", 0.0749, 0.346, 0.6428], ["P", "2a", 0.3149, 0.1483, 0.7675], ["Te", "2a", 0.0868, 0.072, 0.2613], ["Te", "2a", 0.3207, 0.4476, 0.1514], ["Te", "2a", 0.4723, 0.0354, 0.6531], ["Te", "2a", 0.5781, 0.272, 0.9808], ["Te", "2a", 0.8036, 0.2177, 0.4332], ["Te", "2a", 0.9006, 0.4521, 0.7472]], "relaxed_in": "r²SCAN+rVV10", "starting_structure": "a guess, made by putting other elements into another crystal's structure, and relaxing or resizing it with learned potentials"}, "values": {"sites": {"Sn1": {"Vzz_1e21_V_per_m2": -4.29, "asymmetry": 0.05}, "Sn2": {"Vzz_1e21_V_per_m2": 4.04, "asymmetry": 0.69}, "P1": {"Vzz_1e21_V_per_m2": 1.27, "asymmetry": 0.4, "Vzz_axis": "towards a neighbouring P"}, "P2": {"Vzz_1e21_V_per_m2": 1.49, "asymmetry": 0.29, "Vzz_axis": "towards a neighbouring P"}, "Te1": {"Vzz_1e21_V_per_m2": 66.4, "asymmetry": 0.54}, "Te2": {"Vzz_1e21_V_per_m2": 65.5, "asymmetry": 0.39}, "Te3": {"Vzz_1e21_V_per_m2": 67.8, "asymmetry": 0.13}, "Te4": {"Vzz_1e21_V_per_m2": 71.1, "asymmetry": 0.31}, "Te5": {"Vzz_1e21_V_per_m2": 71.0, "asymmetry": 0.35}, "Te6": {"Vzz_1e21_V_per_m2": 68.8, "asymmetry": 0.39}}}, "ground_state": {"method": "r²SCAN+rVV10", "program": "dft", "energy_above_hull_meV_per_atom": 75, "magnetic_order": "none"}, "notes_on_the_results": {"notes": ["By Löwdin's projections, P1's p orbital along the axis of Vzz holds 1.05 electrons, and the two across it 1.10 each on average; P2's p orbital along the axis of Vzz holds 1.05 electrons, and the two across it 1.11 each on average. These counts move charge from anions to cations, so they compare only between sites with like neighbours, and to about 0.03 electron. In our tests an imbalance of under 0.2 electron followed the gradient poorly.", "The remaining notes are on the crystal's structure and ground state.", "Learned potentials relaxed some other structures of this formula and put them higher, and DFT didn't calculate them, so one may still be lower."]}, "run_times": {"this_property": ["r²SCAN+rVV10 single point with electric field gradients (20 atoms, 72 k-points): 30 s on 16 vCPUs (AMD EPYC).", "r²SCAN+rVV10 single point (20 atoms, 72 k-points): 43 s on 16 vCPUs (AMD EPYC).", "Together these used 19 vCPU-minutes."]}}